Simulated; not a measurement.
{"formula": "Ca13Pt2", "space_group": "P-1", "property": "plasma frequency and Fermi velocity", "method": {"name": "r²SCAN", "program": "The DFT code and BoltzTraP2 26.3.1", "known_error": "In our tests on 28 metals, its plasma frequencies missed the measured ones by 13% in the median and were mostly too high, most of all in the magnets Fe and FeSn, at 1.7 and 2.6 times the measured."}, "notes": ["BoltzTraP2 interpolated the bands from 11601 irreducible k-points. The sums over the Fermi surface are at 300 K, without spin–orbit coupling. The plasma frequency is Drude's, unscreened. All electrons are taken to have one mean free path λ, which isn't calculated. Correlations that make electrons heavier are left out."], "values": {"plasma_frequency_eV": 2.36, "rms_fermi_velocity_1e5_m_per_s": 3.05, "resistivity_times_mean_free_path_1e-16_ohm_m2": 29.5, "lowest_plasma_frequency_eV": 2.25, "highest_plasma_frequency_eV": 2.44, "resistivity_times_mean_free_path_along_best_axis_1e-16_ohm_m2": 26.8, "resistivity_times_mean_free_path_along_worst_axis_1e-16_ohm_m2": 33.3}, "structure": {"cell": {"a": 6.907, "b": 8.892, "c": 10.537, "alpha": 65.18, "beta": 83.83, "gamma": 82.66}, "sites": [["Ca", "1a", 0, 0, 0], ["Ca", "2i", 0.079, 0.8462, 0.693], ["Ca", "2i", 0.1516, 0.6931, 0.3838], ["Ca", "2i", 0.2318, 0.5374, 0.0768], ["Ca", "2i", 0.3065, 0.3838, 0.7697], ["Ca", "2i", 0.3823, 0.2311, 0.4622], ["Ca", "2i", 0.4633, 0.0762, 0.155], ["Pt", "2i", 0.1931, 0.1158, 0.7297]], "relaxed_in": "r²SCAN", "starting_structure": "a guess, made by putting other elements into a known structure and scaling its cell"}, "ground_state": {"method": "r²SCAN", "program": "dft", "energy_above_hull_meV_per_atom": 9, "magnetic_order": "none"}, "notes_on_the_results": {"notes": ["The plasma frequency is 2.44 eV at 24° from [110], 2.37 at 6° from [01−1] and 2.25 at 16° from [1−10], with a root mean square of 2.36. On their own k-mesh, these sums have 0.89 states per eV and atom at the Fermi level.", "The resistivity times λ is 26.8 × 10⁻¹⁶ Ω m² at 15° from [110], 29.2 at 11° from the normal to the ab plane and 33.3 at 8° from [1−10], with a harmonic mean of 29.5."]}, "run_times": {"this_property": ["r²SCAN single point with band energies, 23 runs (15 atoms, 96 k-points): from 29 s (bands at 74 k-points) to 2.6 min (bands at 1,289 k-points) on 16 vCPUs, summing to 32 min.", "BoltzTraP2, band interpolation and Boltzmann transport, 4 runs (15 atoms, 11 bands): from 3 s (74 irreducible k-points) to 10 s (1,458 irreducible k-points) on 4 vCPUs (AMD EPYC), summing to 20 s.", "BoltzTraP2, band interpolation and Boltzmann transport, 2 runs (15 atoms, 11 bands): 38 s (4,358 irreducible k-points) and 6.6 min (11,601 irreducible k-points) on 32 vCPUs.", "Together these used 12 vCPU-hours."]}}